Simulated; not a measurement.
{"material": "Fddd Sc₂S₃(001) on P2₁/c Ba₂TiO₄(10-1)", "family": "junctions of semiconductors and insulators", "design": {"substrate": "Ba2TiO4", "film": "Sc2S3", "fit": 1}, "method": "One abrupt interface between two stoichiometric slabs in vacuum, at 0 K, with the film strained to the substrate. Indices are on the axes of each space group's standard setting. Each crystal was relaxed beforehand in r²SCAN+rVV10 in VASP. The learned potential PET-MAD ranked its faces and endings, and with D3 chose the arrangement, and but for magnetic metals and some other magnets set the film's thinning and inner displacements and each slab's far face, which DFT holds as they are. r²SCAN+rVV10 in our DFT code (PAW, 480 eV, dipole correction) relaxed up to 6 Å on each side of the interface, and the same atoms of each slab alone, for up to three pairs of endings. The values are those of the pair with the highest work of separation less the cost of its two cuts, which is the potential's less what the bare slabs gain in DFT. Band edges are those of the unstrained bulk crystals in HSE06, plus any spin–orbit shift from r²SCAN in VASP, lined up by the atoms' potentials in each slab's middle, and followed to the interface along any field there.", "check_against_measurements": {"summary": "The valence offsets were compared with published measurements on 103 pairs, whatever face was measured, and the conduction offsets on 40, many of them derived from measured gaps. They were 0.91 and 0.93 eV off (root mean square). Half of the valence offsets were within 0.38 eV, but 19 missed by over 1 eV, and the worst by 3.9 eV. Sorted afterwards, those with a face that is said to be made neutral by a partly filled plane, or with a warning of a field, did no better than predicting no change, and those with a gap of over 6 eV were about 1.2 eV off. The work and the dipole are unchecked. About a fifth of the library was added after this comparison: most of its magnets, ordered alloys and semimetals, every crystal of over 24 atoms, and those with Pr, Nd or a noble gas.", "properties": {"valence offset": {"bar": "missed, with a mean error in a change of 0.92 eV, against a bar of 0.35 and 1.76 for predicting no change", "least_change_taken_as_resolved": "0.95 eV"}, "conduction offset": {"bar": "missed, with a mean error in a change of 0.70 eV, against a bar of 0.35 and 1.42 for predicting no change", "least_change_taken_as_resolved": "0.95 eV"}}}, "known_limit": "Our DFT code often warns that a k-mesh, which is shifted off Γ, lacks the crystal's symmetry. For 107 bulk crystals with that warning, the HSE06 gaps were within 0.1 eV of VASP's. Its effect on the slabs is untested.", "warnings": ["Only those faces of Ba₂TiO₄ that have small cells were tried, so it may have one of lower energy.", "Nothing tests how far the two crystals would react in time, or whether this interface could be grown. Other faces, endings or oxygen contents can give very different values."], "caution": "Some of these results are doubtful; see the notes after them.", "substrate": {"formula": "Ba2TiO4", "space_group": "P2_1/c", "lattice_lengths_A": [6.095, 7.654, 11.82], "face": "(10-1)", "cells_in_the_ending": 1, "outer_planes_before_relaxing": "O₂, O₂ at 1.2 Å, Ba₄Ti₂ at 1.5 Å, O₂ at 1.8 Å (the cut goes through a plane of O₄, and leaves it partly filled, with O₂)", "on_the_relaxed_bare_face": "each element's outermost atom lies at a depth of 0.0 Å for O, 0.5 Å for Ba and 1.2 Å for Ti", "hse06_gap_eV": 5.76, "r2scan_rvv10_gap_without_spin_orbit_coupling_eV": 4.77, "spin_orbit_coupling_included": true, "bare_ionisation_energy_eV": 6.06, "bare_electron_affinity_eV": 0.3}, "film": {"formula": "Sc2S3", "space_group": "Fddd", "lattice_lengths_A": [7.385, 10.382, 22.053], "face": "(001)", "cells_in_the_ending": 1, "outer_planes_before_relaxing": "ScS₂, Sc₂S₂ at 1.8 Å", "on_the_relaxed_bare_face": "each element's outermost atom lies at a depth of 0.0 Å for S and 0.2 Å for Sc", "note": "The lattice lengths are the unstrained crystal's, and the bare levels the strained film's.", "hse06_gap_eV": 1.93, "r2scan_rvv10_gap_without_spin_orbit_coupling_eV": 1.31, "spin_orbit_coupling_included": false, "bare_ionisation_energy_eV": 6.08, "bare_electron_affinity_eV": 4.15}, "fit": "2 cells of Sc₂S₃(001) on 1 of Ba₂TiO₄(10-1), with [100] along [010], in 80.3 Å² and 164 atoms; the film is strained by +3.6% and +1.1% in the plane and −1.1% along its normal", "values": {"valence_offset_eV": 1.52, "conduction_offset_eV": -2.31, "work_of_separation_J_per_m2": 1.37, "shortest_distance_across_A": 1.99, "interface_dipole_eV": 1.54, "alignment": "straddling (type I), with the lower conduction edge in Sc₂S₃ and the higher valence edge in Sc₂S₃"}, "standard_errors": {}, "definitions": {"valence_offset_eV": "The film's valence edge less the substrate's.", "conduction_offset_eV": "The film's conduction edge less the substrate's.", "work_of_separation_J_per_m2": "The energy to part the interface into two relaxed slabs, with the film still strained.", "shortest_distance_across_A": "The shortest distance between an atom of the substrate and one of the film.", "interface_dipole_eV": "How far joining raises the film's levels against the substrate's, from where a common vacuum level puts them."}, "search": ["the learned potential PET-MAD, with D3's dispersion, relaxed 32 placings, and has a work of separation of 1.42 J/m² for this one", "Ba₂TiO₄ ends, before relaxing and in one cell of its face, in O₂, O₂ at 1.2 Å, Ba₄Ti₂ at 1.5 Å, O₂ at 1.8 Å (the cut goes through a plane of O₄, and leaves it partly filled, with O₂)", "Sc₂S₃ ends, before relaxing and in one cell of its face, in ScS₂, Sc₂S₂ at 1.8 Å"], "other_endings": [], "bonding": "shortest distance across 1.99 Å (Sc–O, the film's atom first); contacts within 1.17 times their covalent radii and 0.7 Å of both atoms' shortest: Sc–O 3.7 per nm² at 1.99–2.08 Å, S–Ba 8.7 per nm² at 2.94–3.70 Å", "structure": {"cell_A": [[7.654, 0.0, 0.0], [0.0, 10.497, 0.0], [0.0, 0.0, 53.76]], "symbols": "O O O O Ba Ba Ti Ti Ba Ba O O O O O O O O Ba Ba Ti Ti Ba Ba O O O O O O O O Ba Ba Ti Ti Ba Ba O O O O O O O O Ba Ba Ti Ti Ba Ba O O O O O O O O Ba Ba Ti Ti Ba Ba O O O O O O O O Ba Ba Ti Ti Ba Ba O O O O Sc S S Sc S S Sc S S Sc Sc S S Sc S S Sc S S Sc Sc S S Sc S S Sc S S Sc Sc S S Sc S S Sc S S Sc Sc S S Sc S S Sc S S Sc Sc S S Sc S S Sc S S Sc Sc S S Sc S S Sc S S Sc Sc S S Sc S S Sc S S Sc", "substrate_atoms": 84, "positions_from_the_learned_potential_A": [[0.94, 0.41, 7.3], [4.83, 2.4, 7.42], [5.27, 5.27, 8.43], [3.7, 9.78, 8.02], [3.8, 7.31, 8.71], [6.05, 0.28, 8.25], [5.72, 3.52, 8.5], [1.97, 10.09, 8.52], [2.19, 2.6, 7.78], [0.02, 6.22, 8.95], [7.55, 3.46, 8.46], [1.31, 8.5, 9.09], [1.93, 0.83, 9.88], [5.3, 2.92, 10.17], [2.4, 5.77, 10.14], [5.89, 7.61, 10.21], [6.22, 10.44, 11.06], [7.56, 5.06, 11.37], [0.02, 2.29, 11.34], [4.98, 5.15, 11.52], [5.53, 8.81, 11.52], [1.67, 5.25, 11.71], [1.2, 8.9, 11.71], [3.81, 1.31, 11.73], [3.76, 8.92, 11.73], [2.44, 3.67, 12.16], [2.03, 6.48, 13.01], [6.31, 8.31, 13.11], [1.34, 0.73, 13.14], [5.62, 2.57, 13.24], [5.21, 5.36, 14.18], [3.91, 0.06, 14.44], [3.83, 7.77, 14.5], [6.45, 0.15, 14.55], [5.97, 3.74, 14.59], [2.14, 0.24, 14.71], [2.62, 3.82, 14.75], [0.0, 6.7, 14.79], [0.08, 3.91, 14.85], [1.38, 9.12, 15.11], [1.79, 1.41, 16.05], [5.17, 3.25, 16.15], [2.49, 6.16, 16.19], [5.86, 8.0, 16.28], [6.27, 0.29, 17.22], [7.57, 5.49, 17.48], [7.65, 2.7, 17.54], [5.03, 5.58, 17.59], [5.51, 9.17, 17.63], [1.69, 5.67, 17.75], [1.21, 9.25, 17.79], [3.82, 1.64, 17.83], [3.74, 9.34, 17.9], [2.44, 4.05, 18.15], [2.03, 6.84, 19.09], [6.31, 8.68, 19.19], [1.34, 1.09, 19.23], [5.62, 2.93, 19.33], [5.38, 5.73, 20.24], [3.88, 0.4, 20.52], [3.78, 8.03, 20.69], [6.46, 0.48, 20.42], [6.01, 4.1, 20.7], [2.13, 0.54, 20.82], [2.69, 3.88, 20.68], [0.08, 7.08, 20.92], [0.12, 4.09, 20.98], [1.42, 9.4, 21.01], [1.92, 1.73, 22.25], [5.27, 3.76, 22.36], [2.5, 5.9, 22.0], [5.85, 8.52, 22.39], [6.24, 0.96, 22.92], [0.12, 5.95, 23.57], [0.07, 3.03, 23.52], [5.21, 6.26, 23.74], [6.02, 9.83, 23.63], [1.92, 6.1, 23.69], [2.06, 9.49, 25.36], [3.98, 2.12, 23.89], [4.6, 10.02, 24.78], [2.58, 4.55, 24.64], [2.83, 7.61, 23.93], [7.18, 9.54, 24.98], [3.83, 7.07, 46.21], [3.85, 9.51, 46.45], [3.8, 4.63, 46.46], [1.91, 9.7, 44.77], [1.97, 7.05, 44.63], [5.69, 7.09, 44.63], [5.74, 9.7, 44.72], [3.91, 4.51, 42.92], [3.75, 9.63, 42.92], [3.83, 7.07, 42.78], [1.92, 9.7, 41.06], [5.65, 7.02, 40.98], [2.0, 7.12, 40.99], [0.0, 7.07, 39.31], [3.72, 9.7, 39.23], [3.94, 4.45, 39.23], [3.83, 7.07, 39.15], [1.82, 7.13, 37.48], [5.83, 7.02, 37.48], [1.92, 9.7, 37.4], [0.0, 7.08, 35.61], [3.92, 4.4, 35.53], [3.74, 9.75, 35.53], [1.91, 4.45, 33.86], [5.85, 7.07, 33.78], [1.81, 7.07, 33.78], [5.74, 4.45, 33.7], [3.92, 9.75, 32.03], [3.74, 4.4, 32.03], [0.0, 7.07, 31.95], [1.91, 4.44, 30.19], [1.82, 7.0, 30.13], [5.77, 7.15, 30.15], [3.83, 7.1, 28.43], [3.82, 4.47, 28.38], [3.91, 9.72, 28.28], [7.58, 7.02, 28.34], [5.65, 7.13, 26.68], [1.87, 6.91, 26.75], [5.81, 9.73, 26.47], [0.0, 1.83, 46.21], [0.02, 4.26, 46.45], [7.63, 9.88, 46.46], [5.74, 4.45, 44.77], [5.79, 1.8, 44.63], [1.86, 1.84, 44.63], [1.91, 4.45, 44.72], [0.08, 9.76, 42.92], [7.58, 4.39, 42.92], [0.0, 1.82, 42.78], [5.75, 4.45, 41.06], [1.83, 1.78, 40.98], [5.83, 1.87, 40.99], [3.83, 1.82, 39.31], [7.55, 4.45, 39.23], [0.11, 9.7, 39.23], [0.0, 1.82, 39.15], [5.65, 1.88, 37.48], [2.01, 1.78, 37.48], [5.74, 4.45, 37.4], [3.83, 1.83, 35.61], [0.09, 9.65, 35.53], [7.56, 4.5, 35.53], [5.74, 9.7, 33.86], [2.03, 1.82, 33.78], [5.64, 1.83, 33.78], [1.92, 9.7, 33.7], [0.09, 4.5, 32.03], [7.57, 9.65, 32.03], [3.83, 1.82, 31.95], [5.76, 9.71, 30.17], [5.7, 1.77, 30.09], [2.02, 1.89, 30.05], [0.01, 1.84, 28.35], [7.6, 9.72, 28.34], [0.15, 4.4, 28.29], [3.9, 1.85, 28.28], [1.93, 1.94, 26.5], [5.83, 1.89, 26.57], [2.11, 4.47, 26.6]], "relaxed_positions_A": [[0.94, 0.41, 7.3], [4.83, 2.4, 7.42], [5.27, 5.27, 8.43], [3.7, 9.78, 8.02], [3.8, 7.31, 8.71], [6.05, 0.28, 8.25], [5.72, 3.52, 8.5], [1.97, 10.09, 8.52], [2.19, 2.6, 7.78], [0.02, 6.22, 8.95], [7.55, 3.46, 8.46], [1.31, 8.5, 9.09], [1.93, 0.83, 9.88], [5.3, 2.92, 10.17], [2.4, 5.77, 10.14], [5.89, 7.61, 10.21], [6.22, 10.44, 11.06], [7.56, 5.06, 11.37], [0.02, 2.29, 11.34], [4.98, 5.15, 11.52], [5.53, 8.81, 11.52], [1.67, 5.25, 11.71], [1.2, 8.9, 11.71], [3.81, 1.31, 11.73], [3.76, 8.92, 11.73], [2.44, 3.67, 12.16], [2.03, 6.48, 13.01], [6.31, 8.31, 13.11], [1.34, 0.73, 13.14], [5.62, 2.57, 13.24], [5.21, 5.36, 14.18], [3.91, 0.06, 14.44], [3.83, 7.77, 14.5], [6.45, 0.15, 14.55], [5.97, 3.74, 14.59], [2.14, 0.24, 14.71], [2.62, 3.82, 14.75], [0.0, 6.7, 14.79], [0.08, 3.91, 14.85], [1.38, 9.12, 15.11], [1.79, 1.41, 16.05], [5.17, 3.25, 16.15], [2.49, 6.16, 16.19], [5.86, 8.0, 16.28], [6.27, 0.29, 17.22], [7.57, 5.49, 17.48], [7.65, 2.7, 17.54], [5.03, 5.58, 17.59], [5.51, 9.17, 17.63], [1.69, 5.67, 17.75], [1.21, 9.25, 17.79], [3.82, 1.64, 17.83], [3.74, 9.34, 17.9], [2.44, 4.05, 18.15], [2.03, 6.84, 19.09], [6.31, 8.68, 19.19], [1.34, 1.09, 19.23], [5.62, 2.93, 19.33], [5.37, 5.73, 20.25], [3.87, 0.41, 20.55], [3.79, 8.05, 20.67], [6.45, 0.49, 20.41], [6.0, 4.1, 20.7], [2.11, 0.54, 20.82], [2.67, 3.88, 20.67], [0.08, 7.06, 20.9], [0.11, 4.12, 20.97], [1.42, 9.4, 21.0], [1.89, 1.74, 22.25], [5.27, 3.76, 22.37], [2.51, 5.9, 21.99], [5.85, 8.51, 22.38], [6.26, 0.96, 22.92], [0.12, 5.99, 23.55], [0.07, 3.07, 23.52], [5.21, 6.25, 23.71], [6.03, 9.82, 23.62], [1.93, 6.11, 23.67], [2.06, 9.49, 25.35], [3.98, 2.09, 23.84], [4.62, 10.03, 24.78], [2.56, 4.56, 24.64], [2.84, 7.63, 23.92], [7.19, 9.52, 24.98], [3.84, 7.08, 46.2], [3.86, 9.52, 46.44], [3.81, 4.64, 46.45], [1.92, 9.7, 44.76], [1.98, 7.06, 44.62], [5.7, 7.1, 44.62], [5.75, 9.7, 44.71], [3.92, 4.52, 42.91], [3.76, 9.64, 42.91], [3.84, 7.08, 42.77], [1.93, 9.7, 41.05], [5.66, 7.03, 40.97], [2.01, 7.13, 40.98], [0.01, 7.08, 39.3], [3.73, 9.7, 39.22], [3.95, 4.45, 39.22], [3.84, 7.08, 39.14], [1.83, 7.13, 37.47], [5.84, 7.03, 37.47], [1.93, 9.7, 37.39], [0.01, 7.08, 35.6], [3.93, 4.41, 35.52], [3.75, 9.76, 35.52], [1.93, 4.46, 33.85], [5.86, 7.08, 33.77], [1.82, 7.08, 33.77], [5.75, 4.46, 33.69], [3.93, 9.75, 32.02], [3.75, 4.41, 32.02], [0.01, 7.08, 31.94], [1.92, 4.44, 30.18], [1.82, 7.0, 30.14], [5.79, 7.16, 30.15], [3.84, 7.11, 28.43], [3.84, 4.48, 28.38], [3.92, 9.72, 28.28], [7.59, 7.02, 28.32], [5.66, 7.14, 26.68], [1.89, 6.92, 26.77], [5.82, 9.74, 26.44], [0.01, 1.83, 46.2], [0.03, 4.27, 46.44], [7.64, 9.89, 46.45], [5.75, 4.46, 44.76], [5.8, 1.81, 44.62], [1.87, 1.85, 44.62], [1.93, 4.46, 44.71], [0.09, 9.77, 42.91], [7.59, 4.39, 42.91], [0.01, 1.83, 42.77], [5.76, 4.45, 41.05], [1.84, 1.78, 40.97], [5.84, 1.88, 40.98], [3.84, 1.83, 39.3], [7.56, 4.46, 39.22], [0.12, 9.7, 39.22], [0.01, 1.83, 39.14], [5.66, 1.88, 37.47], [2.02, 1.78, 37.47], [5.75, 4.46, 37.39], [3.84, 1.83, 35.6], [0.1, 9.66, 35.52], [7.57, 4.51, 35.52], [5.75, 9.7, 33.85], [2.04, 1.83, 33.77], [5.65, 1.83, 33.77], [1.93, 9.7, 33.69], [0.1, 4.5, 32.02], [7.58, 9.66, 32.02], [3.84, 1.83, 31.94], [5.77, 9.72, 30.15], [5.71, 1.77, 30.08], [2.04, 1.89, 30.05], [0.03, 1.84, 28.32], [7.62, 9.73, 28.33], [0.16, 4.41, 28.27], [3.92, 1.84, 28.26], [1.95, 1.94, 26.5], [5.85, 1.9, 26.56], [2.13, 4.47, 26.58]], "largest_force_eV_per_A": 0.067}, "notes_on_the_results": {"warnings": ["Ba₂TiO₄'s bare levels, and so the dipole, are those of its partly filled plane, and may be far from a real surface's. So may the line-up, where the crystals hardly bond.", "The joined cell has rearranged, moving an atom of Ba in Ba₂TiO₄ by 1.7 Å, and another search could end elsewhere.", "Alone, the slab of Ba₂TiO₄ has rearranged, moving an atom of Ba by 1.3 Å. Its bare levels are that slab's, and the work is measured against it."]}, "run_times": ["structure search with the learned potential PET-MAD and D3 (164 atoms): 350 s on 16 vCPUs (AMD EPYC).", "r²SCAN+rVV10 potentials and edges of a bulk crystal in our DFT code, 2 runs (20 to 28 atoms): 6 to 15 s each on 16 vCPUs (AMD EPYC).", "HSE06 band edges of a bulk crystal in our DFT code, 2 runs (20 to 28 atoms): 9 to 10 s each on 60 vCPUs (AMD EPYC).", "r²SCAN+rVV10 relaxation of a slab in our DFT code, 3 runs (80 to 164 atoms): 77 to 423 s each on 16 vCPUs (Intel Xeon).", "r²SCAN+rVV10 single point of a slab in our DFT code, 3 runs (80 to 164 atoms): 61 to 304 s each on 16 vCPUs (Intel Xeon)."]}